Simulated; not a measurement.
{"material": "F-43m ScNiSb(110) on Fd-3m Y₂Ti₂O₇(110)", "family": "junctions of semiconductors and insulators", "design": {"substrate": "Y2Ti2O7", "film": "ScNiSb", "fit": 1}, "method": "One abrupt interface between two stoichiometric slabs in vacuum, at 0 K, with the film strained to the substrate. Indices are on the axes of each space group's standard setting. Each crystal was relaxed beforehand in r²SCAN+rVV10 in VASP. The learned potential PET-MAD ranked its faces and endings, and with D3 chose the arrangement, and but for magnetic metals and some other magnets set the film's thinning and inner displacements and each slab's far face, which DFT holds as they are. r²SCAN+rVV10 in our DFT code (PAW, 480 eV, dipole correction) relaxed up to 6 Å on each side of the interface, and the same atoms of each slab alone, for up to three pairs of endings. The values are those of the pair with the highest work of separation less the cost of its two cuts, which is the potential's less what the bare slabs gain in DFT. Band edges are those of the unstrained bulk crystals in HSE06, plus any spin–orbit shift from r²SCAN in VASP, lined up by the atoms' potentials in each slab's middle, and followed to the interface along any field there.", "check_against_measurements": {"summary": "The valence offsets were compared with published measurements on 103 pairs, whatever face was measured, and the conduction offsets on 40, many of them derived from measured gaps. They were 0.91 and 0.93 eV off (root mean square). Half of the valence offsets were within 0.38 eV, but 19 missed by over 1 eV, and the worst by 3.9 eV. Sorted afterwards, those with a face that is said to be made neutral by a partly filled plane, or with a warning of a field, did no better than predicting no change, and those with a gap of over 6 eV were about 1.2 eV off. The work and the dipole are unchecked. About a fifth of the library was added after this comparison: most of its magnets, ordered alloys and semimetals, every crystal of over 24 atoms, and those with Pr, Nd or a noble gas.", "properties": {"valence offset": {"bar": "missed, with a mean error in a change of 0.92 eV, against a bar of 0.35 and 1.76 for predicting no change", "least_change_taken_as_resolved": "0.95 eV"}, "conduction offset": {"bar": "missed, with a mean error in a change of 0.70 eV, against a bar of 0.35 and 1.42 for predicting no change", "least_change_taken_as_resolved": "0.95 eV"}}}, "known_limit": "Our DFT code often warns that a k-mesh, which is shifted off Γ, lacks the crystal's symmetry. For 107 bulk crystals with that warning, the HSE06 gaps were within 0.1 eV of VASP's. Its effect on the slabs is untested.", "warnings": ["Nothing tests how far the two crystals would react in time, or whether this interface could be grown. Other faces, endings or oxygen contents can give very different values."], "caution": "Some of these results are doubtful; see the notes after them.", "substrate": {"formula": "Y2Ti2O7", "space_group": "Fd-3m", "lattice_lengths_A": [10.079, 10.079, 10.079], "face": "(110)", "cells_in_the_ending": 1, "outer_planes_before_relaxing": "O₂, YTi at 0.3 Å, O₂ at 0.6 Å, Y₂Ti₂O₆ at 2.1 Å (the cut goes through a plane of O₄, and leaves it partly filled, with O₂)", "on_the_relaxed_bare_face": "each element's outermost atom lies at a depth of 0.0 Å for O, 0.3 Å for Y and 0.3 Å for Ti", "hse06_gap_eV": 4.5, "r2scan_rvv10_gap_without_spin_orbit_coupling_eV": 3.29, "spin_orbit_coupling_included": true, "bare_ionisation_energy_eV": 7.03, "bare_electron_affinity_eV": 2.53}, "film": {"formula": "ScNiSb", "space_group": "F-43m", "lattice_lengths_A": [6.066, 6.066, 6.066], "face": "(110)", "cells_in_the_ending": 1, "outer_planes_before_relaxing": "ScNiSb, ScNiSb at 2.1 Å", "on_the_relaxed_bare_face": "each element's outermost atom lies at a depth of 0.0 Å for Sb, 0.2 Å for Sc and 0.4 Å for Ni", "note": "The lattice lengths are the unstrained crystal's, and the bare levels the strained film's.", "hse06_gap_eV": 0.36, "r2scan_rvv10_gap_without_spin_orbit_coupling_eV": 0.35, "spin_orbit_coupling_included": true, "bare_ionisation_energy_eV": 3.97, "bare_electron_affinity_eV": 3.61}, "fit": "3 cells of ScNiSb(110) on 1 of Y₂Ti₂O₇(110), with [1-1-2] along [1-10], in 71.8 Å² and 231 atoms; the film is strained by −4.1% and −4.1% in the plane and +2.7% along its normal", "values": {"valence_offset_eV": 4.16, "conduction_offset_eV": 0.02, "work_of_separation_J_per_m2": 1.03, "shortest_distance_across_A": 1.92, "interface_dipole_eV": 1.1, "alignment": "between types I and II, as the two conduction edges are nearly level"}, "standard_errors": {"valence_offset_eV": 0.2, "conduction_offset_eV": 0.2, "interface_dipole_eV": 0.2}, "definitions": {"valence_offset_eV": "The film's valence edge less the substrate's.", "conduction_offset_eV": "The film's conduction edge less the substrate's.", "work_of_separation_J_per_m2": "The energy to part the interface into two relaxed slabs, with the film still strained.", "shortest_distance_across_A": "The shortest distance between an atom of the substrate and one of the film.", "interface_dipole_eV": "How far joining raises the film's levels against the substrate's, from where a common vacuum level puts them.", "standard_errors": "Rough allowances for tied endings, a field in a slab, charge in r²SCAN's bands or a semimetal's gap on the k-mesh. They aren't statistical, and leave out the method's own error."}, "search": ["the learned potential PET-MAD, with D3's dispersion, relaxed 32 placings, and has a work of separation of 1.33 J/m² for this one", "Y₂Ti₂O₇ ends, before relaxing and in one cell of its face, in O₂, YTi at 0.3 Å, O₂ at 0.6 Å, Y₂Ti₂O₆ at 2.1 Å (the cut goes through a plane of O₄, and leaves it partly filled, with O₂)", "ScNiSb ends, before relaxing and in one cell of its face, in ScNiSb, ScNiSb at 2.1 Å"], "other_endings": [], "bonding": "shortest distance across 1.92 Å (Ni–O, the film's atom first); contacts within 1.17 times their covalent radii and 0.7 Å of both atoms' shortest: Ni–O 1.4 per nm² at 1.92 Å, Sc–O 5.6 per nm² at 2.07–2.36 Å, Sb–Y 1.4 per nm² at 2.92 Å, Ni–Y 1.4 per nm² at 3.40 Å", "structure": {"cell_A": [[7.127, 0.0, 0.0], [0.0, 10.079, 0.0], [0.0, 0.0, 60.48]], "symbols": "O O Y Ti O O Y Y Ti Ti O O O O O O O O O O Y Y Ti Ti O O O O Y Y Ti Ti O O O O O O O O O O Y Y Ti Ti O O O O Y Y Ti Ti O O O O O O O O O O Y Y Ti Ti O O O O Y Y Ti Ti O O O O O O O O O O Y Y Ti Ti O O O O Y Y Ti Ti O O O O O O O O O O Y Y Ti Ti O O O O Y Y Ti Ti O O O O O O O O Y Ti O O Sc Ni Sb Sc Ni Sb Sc Ni Sb Sc Ni Sb Sc Ni Sb Sc Ni Sb Sc Ni Sb Sc Ni Sb Sc Ni Sb Sc Ni Sb Sc Ni Sb Sc Ni Sb Sc Ni Sb Sc Ni Sb Sc Ni Sb Sc Ni Sb Sc Ni Sb Sc Ni Sb Sc Ni Sb Sc Ni Sb Sc Ni Sb Sc Ni Sb Sc Ni Sb Sc Ni Sb Sc Ni Sb Sc Ni Sb Sc Ni Sb Sc Ni Sb Sc Ni Sb Sc Ni Sb Sc Ni Sb Sc Ni Sb Sc Ni Sb", "substrate_atoms": 132, "positions_from_the_learned_potential_A": [[2.0, 2.58, 7.12], [5.12, 2.58, 7.11], [7.13, 4.03, 7.43], [3.56, 3.56, 7.47], [4.97, 5.07, 7.65], [2.16, 5.07, 7.65], [5.33, 1.36, 9.09], [1.79, 1.36, 9.09], [5.26, 6.15, 9.14], [1.87, 6.15, 9.14], [7.13, 2.78, 9.13], [3.56, 0.15, 9.06], [3.56, 7.02, 9.05], [0.0, 5.93, 8.74], [3.56, 3.02, 9.18], [7.13, 9.93, 9.01], [5.13, 5.03, 10.57], [5.68, 7.64, 10.4], [1.45, 7.65, 10.4], [2.0, 5.03, 10.57], [3.56, 8.76, 10.59], [0.0, 3.65, 11.09], [3.56, 3.73, 11.04], [7.13, 8.95, 10.57], [2.12, 2.55, 11.25], [1.44, 0.04, 11.2], [5.68, 0.04, 11.2], [5.01, 2.55, 11.25], [1.72, 6.45, 12.65], [5.4, 6.45, 12.65], [1.8, 1.18, 12.68], [5.35, 1.18, 12.68], [3.56, 7.64, 12.59], [7.13, 5.1, 12.7], [0.0, 2.08, 12.69], [3.57, 0.52, 12.71], [7.13, 8.04, 12.65], [3.56, 4.65, 12.64], [1.46, 0.0, 14.13], [2.1, 2.52, 14.13], [5.02, 2.52, 14.13], [5.67, 0.0, 14.13], [7.13, 3.78, 14.45], [3.56, 8.82, 14.45], [0.0, 8.82, 14.45], [3.56, 3.78, 14.45], [5.67, 7.56, 14.77], [5.02, 5.04, 14.77], [2.1, 5.04, 14.77], [1.46, 7.56, 14.77], [5.35, 1.26, 16.23], [1.78, 1.26, 16.23], [5.35, 6.3, 16.23], [1.78, 6.3, 16.23], [7.13, 2.52, 16.23], [3.56, 0.0, 16.23], [3.56, 7.11, 16.23], [0.0, 5.49, 16.23], [3.56, 2.97, 16.23], [0.0, 9.63, 16.23], [5.02, 5.04, 17.69], [5.67, 7.56, 17.69], [1.46, 7.56, 17.69], [2.1, 5.04, 17.69], [3.56, 8.82, 18.01], [0.0, 3.78, 18.01], [3.56, 3.78, 18.01], [0.0, 8.82, 18.01], [2.1, 2.52, 18.33], [1.46, 0.0, 18.33], [5.67, 0.0, 18.33], [5.02, 2.52, 18.33], [1.78, 6.3, 19.79], [5.35, 6.3, 19.79], [1.78, 1.26, 19.79], [5.35, 1.26, 19.79], [3.56, 7.56, 19.79], [0.0, 5.04, 19.79], [0.0, 2.07, 19.79], [3.56, 0.45, 19.79], [0.0, 8.01, 19.79], [3.56, 4.59, 19.79], [1.46, 0.0, 21.25], [2.1, 2.52, 21.25], [5.02, 2.52, 21.25], [5.67, 0.0, 21.25], [0.0, 3.78, 21.57], [3.56, 8.82, 21.57], [0.0, 8.82, 21.57], [3.56, 3.78, 21.57], [5.67, 7.56, 21.89], [5.02, 5.04, 21.89], [2.1, 5.04, 21.89], [1.46, 7.56, 21.89], [5.3, 1.35, 23.27], [1.83, 1.35, 23.26], [5.36, 6.26, 23.26], [1.77, 6.24, 23.29], [0.0, 2.55, 23.4], [3.57, 0.02, 23.35], [3.56, 7.11, 23.36], [7.13, 5.53, 23.34], [3.58, 2.98, 23.39], [7.11, 9.65, 23.45], [5.04, 5.06, 24.82], [5.68, 7.57, 24.78], [1.44, 7.57, 24.9], [2.14, 5.07, 24.78], [3.57, 8.67, 24.99], [0.02, 3.74, 25.31], [3.56, 3.94, 25.32], [7.11, 8.74, 25.07], [2.08, 2.61, 25.5], [1.62, 10.06, 25.48], [5.53, 10.04, 25.55], [5.05, 2.58, 25.59], [1.79, 6.37, 26.93], [5.34, 6.27, 26.73], [1.75, 1.26, 26.74], [5.42, 1.21, 26.83], [3.69, 7.8, 27.0], [0.03, 5.16, 26.89], [0.02, 1.98, 26.98], [3.58, 1.1, 27.35], [6.92, 8.01, 27.0], [3.55, 4.84, 26.96], [1.45, 0.07, 28.27], [5.69, 10.07, 28.56], [3.45, 9.27, 28.62], [0.17, 8.94, 28.56], [0.02, 8.82, 30.4], [1.61, 7.5, 28.88], [1.15, 7.03, 53.16], [5.85, 7.84, 53.03], [3.49, 8.69, 53.37], [4.74, 7.05, 51.03], [2.37, 7.89, 50.98], [7.1, 8.72, 50.99], [1.18, 7.06, 48.81], [5.93, 7.9, 48.81], [3.53, 8.72, 48.82], [4.74, 7.06, 46.63], [2.37, 7.9, 46.63], [2.34, 5.36, 46.63], [5.93, 0.34, 44.43], [5.93, 7.9, 44.43], [3.53, 8.72, 44.43], [4.74, 7.06, 42.23], [2.37, 7.9, 42.23], [2.34, 5.36, 42.23], [1.18, 7.06, 40.02], [5.93, 7.9, 40.02], [3.53, 8.72, 40.02], [4.74, 7.06, 37.82], [2.37, 7.9, 37.82], [2.34, 5.36, 37.82], [1.18, 7.05, 35.64], [5.93, 7.89, 35.68], [3.53, 8.72, 35.65], [4.77, 6.99, 33.51], [2.34, 7.89, 33.53], [2.34, 5.39, 33.39], [1.24, 7.18, 30.87], [5.9, 7.82, 31.44], [3.59, 8.71, 31.5], [3.52, 3.67, 53.16], [1.1, 4.48, 53.03], [5.86, 5.33, 53.37], [7.12, 3.69, 51.03], [4.74, 4.53, 50.98], [2.35, 5.36, 50.99], [3.56, 3.7, 48.81], [1.18, 4.54, 48.81], [5.91, 5.36, 48.82], [7.12, 3.7, 46.63], [4.74, 4.54, 46.63], [4.72, 2.0, 46.63], [1.18, 7.06, 44.43], [1.18, 4.54, 44.43], [5.91, 5.36, 44.43], [7.12, 3.7, 42.23], [4.74, 4.54, 42.23], [4.72, 2.0, 42.23], [3.56, 3.7, 40.02], [1.18, 4.54, 40.02], [5.91, 5.36, 40.02], [7.12, 3.7, 37.82], [4.74, 4.54, 37.82], [4.72, 2.0, 37.82], [3.56, 3.7, 35.6], [1.19, 4.54, 35.62], [5.92, 5.34, 35.64], [7.12, 3.69, 33.39], [4.74, 4.51, 33.44], [4.75, 1.99, 33.4], [3.56, 3.69, 31.24], [1.1, 4.52, 31.39], [5.89, 5.37, 31.03], [5.9, 0.31, 53.16], [3.48, 1.12, 53.03], [1.11, 1.97, 53.37], [2.37, 0.33, 51.03], [7.12, 1.17, 50.98], [4.73, 2.0, 50.99], [5.94, 0.34, 48.81], [3.56, 1.18, 48.81], [1.16, 2.0, 48.82], [2.37, 0.34, 46.63], [7.12, 1.18, 46.63], [7.09, 8.72, 46.63], [3.56, 3.7, 44.43], [3.56, 1.18, 44.43], [1.15, 2.0, 44.43], [2.37, 0.34, 42.23], [7.12, 1.18, 42.23], [7.09, 8.72, 42.23], [5.93, 0.34, 40.02], [3.56, 1.18, 40.02], [1.15, 2.0, 40.02], [2.37, 0.34, 37.82], [7.12, 1.18, 37.82], [7.09, 8.72, 37.82], [5.93, 0.35, 35.62], [3.55, 1.18, 35.64], [1.14, 2.01, 35.63], [2.33, 0.38, 33.46], [7.11, 1.16, 33.4], [7.09, 8.71, 33.5], [5.95, 0.35, 30.95], [3.47, 1.14, 31.38], [1.15, 2.02, 31.05]], "relaxed_positions_A": [[2.0, 2.58, 7.12], [5.12, 2.58, 7.11], [7.13, 4.03, 7.43], [3.56, 3.56, 7.47], [4.97, 5.07, 7.65], [2.16, 5.07, 7.65], [5.33, 1.36, 9.09], [1.79, 1.36, 9.09], [5.26, 6.15, 9.14], [1.87, 6.15, 9.14], [7.13, 2.78, 9.13], [3.56, 0.15, 9.06], [3.56, 7.02, 9.05], [0.0, 5.93, 8.74], [3.56, 3.02, 9.18], [7.13, 9.93, 9.01], [5.13, 5.03, 10.57], [5.68, 7.64, 10.4], [1.45, 7.65, 10.4], [2.0, 5.03, 10.57], [3.56, 8.76, 10.59], [0.0, 3.65, 11.09], [3.56, 3.73, 11.04], [7.13, 8.95, 10.57], [2.12, 2.55, 11.25], [1.44, 0.04, 11.2], [5.68, 0.04, 11.2], [5.01, 2.55, 11.25], [1.72, 6.45, 12.65], [5.4, 6.45, 12.65], [1.8, 1.18, 12.68], [5.35, 1.18, 12.68], [3.56, 7.64, 12.59], [7.13, 5.1, 12.7], [0.0, 2.08, 12.69], [3.57, 0.52, 12.71], [7.13, 8.04, 12.65], [3.56, 4.65, 12.64], [1.46, 0.0, 14.13], [2.1, 2.52, 14.13], [5.02, 2.52, 14.13], [5.67, 0.0, 14.13], [7.13, 3.78, 14.45], [3.56, 8.82, 14.45], [0.0, 8.82, 14.45], [3.56, 3.78, 14.45], [5.67, 7.56, 14.77], [5.02, 5.04, 14.77], [2.1, 5.04, 14.77], [1.46, 7.56, 14.77], [5.35, 1.26, 16.23], [1.78, 1.26, 16.23], [5.35, 6.3, 16.23], [1.78, 6.3, 16.23], [7.13, 2.52, 16.23], [3.56, 0.0, 16.23], [3.56, 7.11, 16.23], [0.0, 5.49, 16.23], [3.56, 2.97, 16.23], [0.0, 9.63, 16.23], [5.02, 5.04, 17.69], [5.67, 7.56, 17.69], [1.46, 7.56, 17.69], [2.1, 5.04, 17.69], [3.56, 8.82, 18.01], [0.0, 3.78, 18.01], [3.56, 3.78, 18.01], [0.0, 8.82, 18.01], [2.1, 2.52, 18.33], [1.46, 0.0, 18.33], [5.67, 0.0, 18.33], [5.02, 2.52, 18.33], [1.78, 6.3, 19.79], [5.35, 6.3, 19.79], [1.78, 1.26, 19.79], [5.35, 1.26, 19.79], [3.56, 7.56, 19.79], [0.0, 5.04, 19.79], [0.0, 2.07, 19.79], [3.56, 0.45, 19.79], [0.0, 8.01, 19.79], [3.56, 4.59, 19.79], [1.46, 0.0, 21.25], [2.1, 2.52, 21.25], [5.02, 2.52, 21.25], [5.67, 0.0, 21.25], [0.0, 3.78, 21.57], [3.56, 8.82, 21.57], [0.0, 8.82, 21.57], [3.56, 3.78, 21.57], [5.67, 7.56, 21.89], [5.02, 5.04, 21.89], [2.1, 5.04, 21.89], [1.46, 7.56, 21.89], [5.3, 1.36, 23.32], [1.83, 1.35, 23.29], [5.35, 6.27, 23.29], [1.75, 6.25, 23.33], [0.0, 2.55, 23.39], [3.58, 0.01, 23.34], [3.55, 7.11, 23.34], [7.12, 5.53, 23.34], [3.58, 2.97, 23.36], [7.11, 9.65, 23.42], [5.03, 5.04, 24.81], [5.67, 7.55, 24.77], [1.47, 7.55, 24.91], [2.14, 5.04, 24.78], [3.56, 8.65, 24.99], [0.02, 3.73, 25.31], [3.57, 3.91, 25.34], [7.12, 8.74, 25.08], [2.09, 2.59, 25.47], [1.63, 10.06, 25.43], [5.53, 10.03, 25.52], [5.06, 2.57, 25.56], [1.79, 6.35, 26.94], [5.34, 6.26, 26.72], [1.76, 1.24, 26.72], [5.43, 1.18, 26.84], [3.67, 7.78, 26.99], [0.02, 5.14, 26.89], [0.03, 1.97, 26.94], [3.58, 1.07, 27.3], [6.94, 7.97, 26.97], [3.55, 4.82, 26.95], [1.46, 0.02, 28.21], [5.7, 10.1, 28.54], [3.47, 9.25, 28.61], [0.19, 8.89, 28.57], [0.08, 8.92, 30.41], [1.59, 7.48, 28.89], [1.15, 7.06, 53.14], [5.86, 7.87, 53.02], [3.49, 8.72, 53.35], [4.75, 7.08, 51.01], [2.37, 7.93, 50.97], [7.11, 8.75, 50.97], [1.19, 7.09, 48.79], [5.94, 7.93, 48.79], [3.54, 8.75, 48.8], [4.75, 7.09, 46.62], [2.37, 7.93, 46.62], [2.35, 5.39, 46.61], [5.94, 0.37, 44.41], [5.94, 7.93, 44.41], [3.53, 8.75, 44.41], [4.75, 7.09, 42.21], [2.37, 7.93, 42.21], [2.35, 5.39, 42.21], [1.18, 7.09, 40.01], [5.94, 7.93, 40.01], [3.53, 8.75, 40.01], [4.75, 7.09, 37.8], [2.37, 7.93, 37.8], [2.35, 5.39, 37.8], [1.18, 7.08, 35.62], [5.93, 7.92, 35.63], [3.54, 8.75, 35.62], [4.78, 7.03, 33.45], [2.34, 7.93, 33.49], [2.34, 5.45, 33.38], [1.23, 7.21, 30.91], [5.87, 7.88, 31.3], [3.6, 8.78, 31.48], [3.53, 3.7, 53.14], [1.11, 4.51, 53.02], [5.87, 5.36, 53.35], [7.12, 3.72, 51.01], [4.75, 4.57, 50.97], [2.36, 5.4, 50.97], [3.56, 3.73, 48.79], [1.18, 4.57, 48.79], [5.91, 5.39, 48.8], [7.12, 3.73, 46.62], [4.75, 4.57, 46.62], [4.72, 2.03, 46.61], [1.18, 7.09, 44.41], [1.18, 4.57, 44.41], [5.91, 5.39, 44.41], [7.12, 3.73, 42.21], [4.75, 4.57, 42.21], [4.72, 2.03, 42.21], [3.56, 3.73, 40.01], [1.18, 4.57, 40.01], [5.91, 5.39, 40.01], [7.12, 3.73, 37.8], [4.75, 4.57, 37.8], [4.72, 2.03, 37.8], [3.56, 3.73, 35.58], [1.18, 4.56, 35.6], [5.92, 5.37, 35.62], [7.13, 3.74, 33.36], [4.72, 4.54, 33.4], [4.76, 2.02, 33.37], [3.53, 3.73, 31.25], [1.13, 4.57, 31.34], [5.89, 5.4, 31.04], [5.9, 0.34, 53.14], [3.48, 1.15, 53.02], [1.12, 2.0, 53.35], [2.37, 0.36, 51.01], [7.12, 1.21, 50.97], [4.73, 2.04, 50.97], [5.94, 0.37, 48.79], [3.56, 1.21, 48.79], [1.16, 2.03, 48.8], [2.37, 0.37, 46.62], [7.12, 1.21, 46.62], [7.1, 8.75, 46.61], [3.56, 3.73, 44.41], [3.56, 1.21, 44.41], [1.16, 2.03, 44.41], [2.37, 0.37, 42.21], [7.12, 1.21, 42.21], [7.1, 8.75, 42.21], [5.94, 0.37, 40.01], [3.56, 1.21, 40.01], [1.16, 2.03, 40.01], [2.37, 0.37, 37.8], [7.12, 1.21, 37.8], [7.1, 8.75, 37.8], [5.93, 0.37, 35.6], [3.55, 1.21, 35.61], [1.15, 2.04, 35.6], [2.33, 0.42, 33.44], [7.1, 1.18, 33.38], [7.09, 8.74, 33.45], [5.95, 0.43, 30.85], [3.49, 1.2, 31.33], [1.15, 2.07, 31.05]], "largest_force_eV_per_A": 0.067}, "notes_on_the_results": {"warnings": ["The slab of Y₂Ti₂O₇ carries a field, by which its levels are put 0.13 eV lower at the interface than in its middle. The values are less sure for that.", "Y₂Ti₂O₇'s bare levels, and so the dipole, are those of its partly filled plane, and may be far from a real surface's. So may the line-up, where the crystals hardly bond.", "In the slab of ScNiSb, the elements' potentials have shifted from the bulk's by amounts that differ by 0.44 eV, and their mean places its edges.", "In r²SCAN's narrower gaps the two crystals' bands overlap, so charge that passes between them may make the offsets too small.", "The joined cell has rearranged, moving an atom of O in Y₂Ti₂O₇ by 2.5 Å, and another search could end elsewhere."]}, "run_times": ["structure search with the learned potential PET-MAD and D3 (231 atoms): 953 s on 16 vCPUs (AMD EPYC).", "r²SCAN+rVV10 potentials and edges of a bulk crystal in our DFT code, 2 runs (3 to 22 atoms): 5 to 8 s each on 16 vCPUs (AMD EPYC).", "HSE06 band edges of a bulk crystal in our DFT code (22 atoms): 8 s on 60 vCPUs (AMD EPYC).", "HSE06 band edges of a bulk crystal in our DFT code (3 atoms): 17 s on 16 vCPUs (AMD EPYC).", "r²SCAN+rVV10 relaxation of a slab in our DFT code, 3 runs (99 to 231 atoms): 77 to 959 s each on 16 vCPUs (AMD EPYC, Intel Xeon).", "r²SCAN+rVV10 single point of a slab in our DFT code, 3 runs (99 to 231 atoms): 56 to 623 s each on 16 vCPUs (AMD EPYC)."]}